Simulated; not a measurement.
{"reaction": "MoOCl4 + Si(OOH)(OSiH3)3 → Mo(OOSi(OSiH3)3)(OH)Cl4", "site": "Si(OOH)(OSiH3)3 stands for a hydroperoxide. The surface is silica.", "what": "Addition across Mo=O. It breaks H–O, and makes Mo–O and H–O.", "about": "In area-selective deposition, unwanted growth often starts at a few sites or flaws of the surface that should stay bare. This is one first reaction at such a site, of a precursor, a fragment of one, an inhibitor, a co-reactant or a by-product. The second reactant is a small molecule that stands for one site of a surface, and its other groups only cap the bonds that would go on into the solid. It's free in the gas, so it lacks the solid's stiffness, crowding and neighbouring sites, and a cap that bends round and binds can set a value or a trend. Each molecule is taken as a monomer, though some dimerise, as many of Al's do. The entropies and rates are those of two free molecules, so they don't give a chance of sticking to a surface. The reaction was listed by rule, so the same pair may react faster in another way, and its molecules may never have been made. A complex may be held by a cap, and needn't be the lowest. Formulas show which atoms were joined at the start, and no multiple bonds.", "method": {"program": "PySCF 2.15.1, in Gaussian basis sets with density fitting. Elements beyond Kr have scalar-relativistic core potentials, and lighter ones no relativity.", "search": "The learned potential OrbMol-v2 searched each molecule's shapes, conformers and spins. It sought the path from random guesses with the bonds half made, and by drawing the free molecules together, and followed each saddle down on both sides. Isomers of one complex are taken to interconvert freely.", "structures": "The lowest few forms of each molecule and the lowest path's saddles were relaxed in ωB97X-D3(BJ), in def2-TZVP with def2-SVP on C and H. So were that path's intermediates, and the reactants' complex and the deepest one where the potential binds them by over 34 kJ/mol, in one whole spin. That functional also gave the harmonic vibrations (by finite differences), the dipoles, the Mayer bond orders and the Hirshfeld charges, whose free atoms are spherical, spin-restricted Hartree–Fock ones.", "energies": "Single points on those structures in def2-TZVPD, with no counterpoise correction. ωB97M-V is the main method, and each molecule has the spin that is lowest in it. Open shells are unrestricted, and so is a singlet saddle, pair's complex or molecule with a partly filled d shell, where ωB97X-D3(BJ) finds that lower. Those states were tested for stability only in that functional, from which the others start. The d⁰ molecules of Cr, Ru and Os were tested too, unless a doubt says otherwise, but are taken as open shells only where all four functionals prefer that by 8 kJ/mol or more, since exact exchange favours it. Other singlet molecules are restricted and untested. r²SCAN has no exact exchange, and usually puts barriers too low. Spin–orbit coupling is left out, but for the levels of free O, OH and halogen atoms, which are from separate first-order PBE0 runs in our DFT code.", "thermal_terms": "Ideal gases at 1 bar, of rigid rotors with unscaled harmonic vibrations, each in one conformer. The entropy of modes under about 100 cm⁻¹ is damped by Grimme's formula. All the methods share these terms.", "rates": "Transition-state theory from the free reactants over each saddle, with Eckart's tunnelling. That is in series with their meeting, as hard spheres 5 Å across, and with the products' parting, by detailed balance with such a meeting (or for a single product, with its falling apart at kT/h). They're forward rates, in the limit of high pressure, with any complex in a steady state. An error of 10 kJ/mol changes one eightfold at 300 °C. The shared entropies' error can be tenfold too, and isn't in the spread."}, "known_errors": ["Against measurements on small molecules, ωB97M-V missed three of our five marks. Its reaction enthalpies are off by 7 kJ/mol on average (8%) in 27 cases with no transition metal, which passed, and by 20 (24%) in 14 with one, which missed. Its 16 rates of abstraction are off threefold on average, which passed. Its 12 other rates are off twentyfold, and their changes between like cases by 106%, which missed. The worst are its only two of transition metals: Ti(NMe2)4 with NH3 is ten million times too slow, for no known reason, and Fe(CO)4 with H2, which changes spin, 20,000 times too fast. Its 20 activation energies are off by 7 kJ/mol (42%), which missed. In that order CCSD(T), which lacks that Ti case, is off by 6%, 16%, elevenfold, eightfold and 21%. Four more cases have no calculated rate. Nearly all the rates are of silanes and germanes, and none is of Mo, W, Ru, Rh or Ir, nor of an exchange between centres, a silylation, an addition to an oxo or a transfer of O.", "In 47 random cases with a rate, most of them small, a separate search from other random starts gave one over ten times higher in 1 (2%), by 300,000 times, and over ten times lower in 2.", "DFT refines only the potential's lowest saddle for a stage, unless that fails. ", "No site's model was checked against a measurement on a surface. So a small difference between two sites may be chance."], "molecules": {"MoOCl4": {"spin": "singlet", "charges_e": ["Mo +0.82"], "dipole_D": 0.01, "symmetry_number": 4}, "Si(OOH)(OSiH3)3": {"spin": "singlet", "reacting_bonds": ["H–O 0.97 Å, order 0.96"], "dipole_D": 1.13, "symmetry_number": 1}, "Mo(OOSi(OSiH3)3)(OH)Cl4": {"search": "This form is from a further search, which started from a minimum that was met in seeking a path to it. It's 8 kJ/mol under the first search's in ωB97M-V, from which the path was sought.", "spin": "singlet", "reacting_bonds": ["Mo–O 1.91 Å, order 0.95", "H–O 0.97 Å, order 0.90"], "charges_e": ["Mo +0.80"], "dipole_D": 3.79, "symmetry_number": 1}}, "the_parted_bond_in_the_product": "H–O 3.44 Å, order 0.00", "reaction_enthalpy_at_298_K_kJ_mol": {"ωB97M-V": 28.9, "PW6B95-D3(BJ)": 17.4, "PBE0-D3(BJ)": 27.2, "r²SCAN-D4": 9.4, "range": "19.5 kJ/mol, 94% of their mean size", "signs": "agree"}, "of_which_zero_point_kJ_mol": 2.8, "reaction_entropy_at_298_K_J_mol_K": -210.9, "ωB97M-V_reaction_free_energy_at_1_bar_kJ_mol": {"100 °C": 108.0, "200 °C": 129.3, "300 °C": 150.4, "400 °C": 171.2}, "paths": [{"whole_spin": "singlet", "tries": 176, "path": "The lowest found. A lower one may exist.", "stages": [{"saddle_between": "the reactants' complex and the product, by descents on the potential, whose saddle is like this one", "imaginary_mode_cm-1": "1443i", "enthalpy_over_the_free_reactants_at_298_K_kJ_mol": {"ωB97M-V": 100.4, "PW6B95-D3(BJ)": 86.3, "PBE0-D3(BJ)": 93.6, "r²SCAN-D4": 73.4, "range": "27.0 kJ/mol, 31% of their mean size", "signs": "agree"}, "of_which_zero_point_kJ_mol": -4.5, "entropy_at_298_K_J_mol_K": -225.3, "parting": ["H–O 1.31 Å, order 0.37"], "forming": ["Mo–O 2.18 Å, order 0.55", "H–O 1.16 Å, order 0.54"], "other_bonds_between_the_two": ["Mo–O 2.18 Å, order 0.36"], "charge_on_the_first_reactants_atoms_e": -0.06, "structure_Å": "Mo 0.00 0.00 0.00; Cl -0.22 -1.45 -1.71; Cl -1.70 1.09 -1.17; Cl 1.33 1.72 -0.80; Cl 1.87 -1.27 0.42; O -1.11 -0.65 1.18; O -0.56 1.52 1.46; H -1.22 0.40 1.67; O 0.65 0.91 1.87; Si 1.85 2.07 2.40; O 1.46 3.52 1.90; Si 0.87 4.63 0.83; H 1.86 4.82 -0.26; H 0.73 5.90 1.59; H -0.43 4.20 0.30; O 3.24 1.48 1.89; Si 4.38 1.65 0.70; H 4.28 0.54 -0.26; H 4.19 2.96 0.02; H 5.70 1.63 1.38; O 1.75 1.97 4.00; Si 2.36 0.99 5.18; H 2.20 -0.43 4.77; H 3.80 1.30 5.38; H 1.60 1.26 6.42"}]}], "rates": {"°C": [100, 200, 300, 400], "log10_rate_constant_cm3_per_molecule_and_s": {"ωB97M-V": [-31.6, -28.7, -26.8, -25.4], "PW6B95-D3(BJ)": [-29.6, -27.2, -25.5, -24.3], "PBE0-D3(BJ)": [-30.6, -28.0, -26.2, -24.8], "r²SCAN-D4": [-27.8, -25.7, -24.3, -23.3], "range": [3.8, 3.0, 2.5, 2.1]}, "ωB97M-V_log10_chance_per_collision": [-21.9, -19.1, -17.2, -15.8], "ωB97M-V_limited_at_300_°C_by": "a saddle", "ωB97M-V_tunnelling_factor_at_the_highest_saddle": [5.1, 2.5, 1.8, 1.5]}, "doubts": ["Some of these results are doubtful; see the notes after them."], "notes_on_the_results": {"doubts": ["In the product the new group has bent back and binds the metal again (Mo–O 2.12 Å, order 0.41), which lowers its enthalpy and entropy. A surface may not allow that, unless it's by a neighbouring group of the site itself.", "The highest saddle is also held by another of the model's groups (Mo–O 2.18 Å, order 0.36). Unless that is a neighbouring group of the site itself, a surface may not offer it, so the saddle may lie too low."]}, "run_times": ["search over shapes, conformers and spins, with the learned potential OrbMol-v2, 2 runs (6 to 19 atoms): 31 to 123 s each on 4 vCPUs (AMD EPYC).", "ωB97X-D3(BJ) relaxations and vibrations, and single points in four functionals, in PySCF (6 atoms): 326 s on 8 vCPUs (AMD EPYC).", "ωB97X-D3(BJ) relaxations and vibrations, and single points in four functionals, in PySCF (19 atoms): 965 s on 16 vCPUs (AMD EPYC).", "search over shapes, conformers and spins, with the learned potential OrbMol-v2 (25 atoms): 208 s on 16 vCPUs (AMD EPYC).", "ωB97X-D3(BJ) relaxations and vibrations, and single points in four functionals, in PySCF, 2 runs (25 atoms): 9,463 to 10,054 s each on 32 vCPUs (AMD EPYC, Intel Xeon).", "search for a reaction's path, with the learned potential OrbMol-v2, 2 runs (25 atoms): 990 to 1,128 s each on 16 vCPUs (AMD EPYC).", "ωB97X-D3(BJ) saddle search and vibrations, and single points in four functionals, in PySCF (25 atoms): 5,426 s on 32 vCPUs (AMD EPYC)."]}